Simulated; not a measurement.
{"formula": "SrSe3", "space_group": "Aea2", "property": "orbital make-up of the electronic states", "method": {"name": "r²SCAN+rVV10, with Löwdin's projections of the states", "program": "our DFT code", "known_error": "In our tests on 61 crystals, our DFT code and VASP agreed within 0.05 eV on a centre and 1 point on a share nine times in ten, but another choice of orbitals often changes a share by 10 to 60% of itself, and typically moves a centre by 0.1 eV, or by 0.3 for an early metal's d and 0.7 for a metal's p."}, "notes": ["Our DFT code projects the states on free atoms' orbitals, made orthogonal by Löwdin's method, and our own script averages over energy, so counts and shares are approximate.", "A shell's centre is the mean energy of the middle 80% of its filled states, over all its element's atoms, and its marks are the means around their 10% and 90% points. Its count includes its share of the bonds, so a formally empty shell has one too.", "Energies are from the valence-band top, and states are counted down to −17 eV. A shell may have gaps between its marks, so its centre is a mean and needn't be a level. Weight in a distant band can pull a mark far out, and the centre too.", "The shares of the highest filled and the lowest empty state are means over any states that are degenerate with them. Those within 0.3 eV can differ, since a flatter band nearby can outweigh that state.", "The rest of the states lies in shells that aren't named, such as most elements' outer s, or in no orbital, as between the atoms. Most metals' empty p shells aren't projected on, so their neighbours' counts and shares take in part of that weight.", "The empty d shell of Sr is projected on for the shares, and not for the counts.", "The d shell of Sr is wide enough to take in part of the neighbours' states, so its weight in the filled states can be too high.", "These states are calculated without spin–orbit coupling, which would split Se 4p."], "caution": "The crystal's structure or ground state is in some doubt; see the notes after the results.", "values": {"filled_shells": {"Se 4p": {"electrons_per_atom": 4.5, "centre_eV": -3.37, "lower_mark_eV": -6.2, "upper_mark_eV": -1.4}}, "shares_within_0.3_eV_of_the_valence_band_top_percent": {"Se 4p": 94, "Sr 4d": 4, "the rest": 2}, "shares_within_0.3_eV_of_the_conduction_band_bottom_percent": {"Se 4p": 68, "Sr 4d": 16, "the rest": 17}, "shares_of_the_highest_filled_state_percent": {"Se 4p": 96, "Sr 4d": 3, "the rest": 1}, "shares_of_the_lowest_empty_state_percent": {"Se 4p": 69, "Sr 4d": 10, "the rest": 22}}, "structure": {"cell": {"a": 7.121, "b": 8.467, "c": 7.515}, "sites": [["Sr", "4a", 0, 0, 0], ["Se", "4a", 0, 0, 0.4626], ["Se", "8b", 0.1526, 0.1772, 0.6593]], "relaxed_in": "r²SCAN+rVV10", "starting_structure": "a guess, made by putting other elements into another crystal's structure, and relaxing or resizing it with learned potentials"}, "ground_state": {"method": "r²SCAN+rVV10", "program": "our DFT code", "energy_above_hull_meV_per_atom": 53, "magnetic_order": "none"}, "notes_on_the_results": {"notes": ["The remaining notes are on the crystal's structure and ground state.", "Another structure of this formula, one built by analogy with a form of BaSe₃, in space group P-42_1m, lies 21 meV per atom below the crystal.", "At its size, the gap in r²SCAN+rVV10 is typically 20 to 40% too narrow, by our tests, and can be under half the real one."]}, "run_times": {"this_property": ["Our DFT code, r²SCAN+rVV10 single point with density of states, 2 runs (8 atoms, 100 k-points, 800-point k-mesh for the density of states): 19 to 24 s each on 16 vCPUs (AMD EPYC).", "Of these, the runs added for the analysis of the shells (methods run: r²SCAN+rVV10) used 5.1 vCPU-minutes.", "Of these, the runs added for the analysis of the band edges (methods run: r²SCAN+rVV10) used 6.4 vCPU-minutes.", "A calculation may also rest on runs that weren't added for it."]}}